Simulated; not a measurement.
{"reaction": "RhCl3 + (CH3)3CNH2 → Rh((CH3)3CNH)Cl2 + HCl", "what": "Protolysis in the gas: the (CH3)3CNH of (CH3)3CNH2 takes the place of Cl on Rh, and that leaves with its H.", "about": "One reaction of two uncharged molecules in the gas. The first is a precursor for atomic layer or chemical vapour deposition, a fragment of one or the product of its earlier exchanges, and the other a co-reactant, etchant, by-product or radical that it may meet. Such reactions run where doses overlap, and are only analogues of those on a surface. The reaction was listed by rule, so the same pair may react faster in another way, and its molecules may never have been made. Each is taken as a monomer, though some, such as BH3 and many of Al's, dimerise. Formulas show which atoms are joined, and no multiple bonds.", "method": {"program": "PySCF 2.15.1, in Gaussian basis sets with density fitting. Elements beyond Kr have scalar-relativistic core potentials, and lighter ones no relativity.", "search": "The learned potential OrbMol-v2 searched each molecule's shapes, conformers and spins. It sought the path from random guesses with the bonds half made, and by drawing the free molecules together, and followed each saddle down on both sides. Isomers of one complex are taken to interconvert freely.", "structures": "The lowest few forms of each molecule and the lowest path's saddles were relaxed in ωB97X-D3(BJ), in def2-TZVP with def2-SVP on C and H. So were that path's intermediates, and the reactants' complex and the deepest one where the potential binds them by over 34 kJ/mol, in one whole spin. That functional also gave the harmonic vibrations (by finite differences), the dipoles, the Mayer bond orders and the Hirshfeld charges, whose free atoms are spherical, spin-restricted Hartree–Fock ones.", "energies": "Single points on those structures in def2-TZVPD, with no counterpoise correction. ωB97M-V is the main method, and each molecule has the spin that is lowest in it. Open shells are unrestricted, and so is a singlet saddle, pair's complex or molecule with a partly filled d shell, where ωB97X-D3(BJ) finds that lower. Those states were tested for stability only in that functional, from which the others start. The d⁰ molecules of Cr, Ru and Os were tested too, unless a doubt says otherwise, but are taken as open shells only where all four functionals prefer that by 8 kJ/mol or more, since exact exchange favours it. Other singlet molecules are restricted and untested. r²SCAN has no exact exchange, and usually puts barriers too low. Spin–orbit coupling is left out, but for the levels of free O, OH and halogen atoms, which are from separate first-order PBE0 runs in our DFT code.", "thermal_terms": "Ideal gases at 1 bar, of rigid rotors with unscaled harmonic vibrations, each in one conformer. The entropy of modes under about 100 cm⁻¹ is damped by Grimme's formula. All the methods share these terms.", "rates": "Transition-state theory from the free reactants over each saddle, with Eckart's tunnelling. That is in series with their meeting, as hard spheres 5 Å across, and with the products' parting, by detailed balance with such a meeting (or for a single product, with its falling apart at kT/h). They're forward rates, in the limit of high pressure, with any complex in a steady state. An error of 10 kJ/mol changes one eightfold at 300 °C. The shared entropies' error can be tenfold too, and isn't in the spread."}, "known_errors": ["Against measurements on small molecules, ωB97M-V missed three of our five marks. Its reaction enthalpies are off by 7 kJ/mol on average (8%) in 27 cases with no transition metal, which passed, and by 20 (24%) in 14 with one, which missed. Its 16 rates of abstraction are off threefold on average, which passed. Its 12 other rates are off twentyfold, and their changes between like cases by 106%, which missed. The worst are its only two of transition metals: Ti(NMe2)4 with NH3 is ten million times too slow, for no known reason, and Fe(CO)4 with H2, which changes spin, 20,000 times too fast. Its 20 activation energies are off by 7 kJ/mol (42%), which missed. In that order CCSD(T), which lacks that Ti case, is off by 6%, 16%, elevenfold, eightfold and 21%. Four more cases have no calculated rate. Nearly all the rates are of silanes and germanes, and none is of Mo, W, Ru, Rh or Ir, nor of an exchange between centres, a silylation, an addition to an oxo or a transfer of O.", "In 47 random cases with a rate, most of them small, a separate search from other random starts gave one over ten times higher in 1 (2%), by 300,000 times, and over ten times lower in 2.", "DFT refines only the potential's lowest saddle for a stage, unless that fails. "], "molecules": {"RhCl3": {"spin": "singlet", "other_spins_over_it_kJ_mol": {"triplet": {"ωB97M-V": 8.6, "PW6B95-D3(BJ)": -3.1, "PBE0-D3(BJ)": -10.5, "r²SCAN-D4": -22.6}, "quintet": {"ωB97M-V": 30.4, "PW6B95-D3(BJ)": 22.2, "PBE0-D3(BJ)": 11.1, "r²SCAN-D4": -10.9}}, "reacting_bonds": ["Rh–Cl 2.16 Å, order 1.09"], "charges_e": ["Rh +0.47"], "dipole_D": 2.44, "symmetry_number": 3}, "(CH3)3CNH2": {"spin": "singlet", "reacting_bonds": ["H–N 1.02 Å, order 0.99"], "dipole_D": 1.29, "symmetry_number": 1}, "Rh((CH3)3CNH)Cl2": {"spin": "triplet", "other_spins_over_it_kJ_mol": {"singlet": {"ωB97M-V": 1.8, "PW6B95-D3(BJ)": -5.2, "PBE0-D3(BJ)": -5.6, "r²SCAN-D4": -9.7}}, "reacting_bonds": ["Rh–N 1.85 Å, order 1.14"], "charges_e": ["Rh +0.43"], "dipole_D": 4.18, "symmetry_number": 1}, "HCl": {"spin": "singlet", "reacting_bonds": ["H–Cl 1.28 Å, order 0.99"], "dipole_D": 1.26, "symmetry_number": 1}}, "reaction_enthalpy_at_298_K_kJ_mol": {"ωB97M-V": -24.1, "PW6B95-D3(BJ)": -24.9, "PBE0-D3(BJ)": -33.4, "r²SCAN-D4": -38.8, "range": "14.7 kJ/mol, 49% of their mean size", "signs": "agree"}, "of_which_zero_point_kJ_mol": -13.3, "reaction_entropy_at_298_K_J_mol_K": -7.1, "ωB97M-V_reaction_free_energy_at_1_bar_kJ_mol": {"100 °C": -20.9, "200 °C": -19.7, "300 °C": -18.6, "400 °C": -17.6}, "paths": [{"whole_spin": "singlet", "tries": 176, "path": "The lowest found. A lower one may exist.", "stages": [{"saddle_between": "the reactants' complex and the products' complex, by descents in DFT", "imaginary_mode_cm-1": "159i", "enthalpy_over_the_free_reactants_at_298_K_kJ_mol": {"ωB97M-V": -32.7, "PW6B95-D3(BJ)": -30.7, "PBE0-D3(BJ)": -33.0, "r²SCAN-D4": -37.9, "range": "7.2 kJ/mol, 21% of their mean size", "signs": "agree"}, "of_which_zero_point_kJ_mol": -4.4, "entropy_at_298_K_J_mol_K": -185.1, "parting": ["Rh–Cl 2.48 Å, order 0.43", "H–N 2.09 Å, order 0.03"], "forming": ["Rh–N 1.93 Å, order 1.01", "H–Cl 1.31 Å, order 0.88"], "charge_on_the_first_reactants_atoms_e": -0.07, "structure_Å": "Rh 0.00 0.00 0.00; Cl 1.48 -0.14 -1.62; Cl 1.45 -0.35 1.65; Cl -1.96 0.35 -1.49; C -0.13 3.20 -1.40; H -1.22 3.30 -1.55; H 0.24 2.36 -2.01; H 0.35 4.12 -1.77; C 0.21 3.00 0.08; C -0.39 4.15 0.91; H -0.15 4.04 1.98; H 0.02 5.11 0.57; H -1.49 4.18 0.80; C 1.73 2.96 0.28; H 1.99 2.80 1.34; H 2.18 3.92 -0.04; H 2.18 2.15 -0.31; N -0.43 1.77 0.61; H -2.04 1.36 -0.65; H -0.13 1.73 1.59"}], "lowest_complexes_found": [{"what": "the reactants' complex", "enthalpy_over_the_free_reactants_at_298_K_kJ_mol": {"ωB97M-V": -187.0, "PW6B95-D3(BJ)": -176.3, "PBE0-D3(BJ)": -182.4, "r²SCAN-D4": -177.1, "range": "10.7 kJ/mol, 6% of their mean size", "signs": "agree"}, "entropy_at_298_K_J_mol_K": -182.0, "parting": ["Rh–Cl 2.30 Å, order 0.86", "H–N 1.02 Å, order 0.91"], "forming": ["Rh–N 1.95 Å, order 0.80", "H–Cl 2.63 Å, order 0.03"], "other_bonds_between_the_two": ["Rh–C 2.73 Å, order 0.14"], "charge_on_the_first_reactants_atoms_e": -0.43}]}, {"whole_spin": "triplet", "tries": 176, "path": "The lowest found. A lower one may exist.", "stages": [{"saddle_between": "the reactants' complex and the products' complex, by descents on the potential, whose saddle is like this one", "imaginary_mode_cm-1": "376i", "enthalpy_over_the_free_reactants_at_298_K_kJ_mol": {"ωB97M-V": -3.6, "PW6B95-D3(BJ)": -7.0, "PBE0-D3(BJ)": -20.7, "r²SCAN-D4": -33.3, "range": "29.7 kJ/mol, 184% of their mean size", "signs": "agree"}, "of_which_zero_point_kJ_mol": -9.6, "entropy_at_298_K_J_mol_K": -158.7, "parting": ["Rh–Cl 2.55 Å, order 0.45", "H–N 1.79 Å, order 0.08"], "forming": ["Rh–N 1.93 Å, order 0.90", "H–Cl 1.35 Å, order 0.81"], "charge_on_the_first_reactants_atoms_e": -0.13, "spin_on_them": 1.71, "structure_Å": "Rh 0.00 0.00 0.00; Cl 1.67 -0.51 -1.42; Cl -0.84 -2.03 0.37; Cl -1.17 2.09 -0.90; C 0.81 2.34 1.94; H 0.28 3.09 1.34; H 1.53 1.82 1.28; H 1.40 2.88 2.70; C -0.15 1.36 2.62; C -1.16 2.12 3.48; H -1.87 1.42 3.96; H -0.65 2.68 4.28; H -1.74 2.83 2.87; C 0.65 0.37 3.49; H -0.02 -0.35 3.97; H 1.21 0.91 4.28; H 1.37 -0.19 2.87; N -0.89 0.59 1.61; H -1.53 1.70 0.35; H -1.42 -0.15 2.05"}]}], "rates": {"whole_spin": "singlet", "°C": [100, 200, 300, 400], "log10_rate_constant_cm3_per_molecule_and_s": {"ωB97M-V": [-11.5, -12.3, -12.8, -13.1], "PW6B95-D3(BJ)": [-11.8, -12.5, -13.0, -13.2], "PBE0-D3(BJ)": [-11.5, -12.3, -12.8, -13.1], "r²SCAN-D4": [-10.8, -11.8, -12.3, -12.7], "range": [1.0, 0.7, 0.7, 0.5]}, "ωB97M-V_log10_chance_per_collision": [-2.0, -2.8, -3.4, -3.7], "ωB97M-V_limited_at_300_°C_by": "a saddle", "ωB97M-V_tunnelling_factor_at_the_highest_saddle": [1.0, 1.0, 1.0, 1.0]}, "doubts": ["Some of these results are doubtful; see the notes after them."], "notes_on_the_results": {"doubts": ["RhCl3 is lower as a triplet in PW6B95-D3(BJ) (3 kJ/mol) and PBE0-D3(BJ) (10 kJ/mol) and r²SCAN-D4 (23 kJ/mol), but every method's values are for the singlet.", "RhCl3 is lower as a quintet in r²SCAN-D4 (11 kJ/mol), but every method's values are for the singlet.", "Rh((CH3)3CNH)Cl2 is lower as a singlet in PW6B95-D3(BJ) (5 kJ/mol) and PBE0-D3(BJ) (6 kJ/mol) and r²SCAN-D4 (10 kJ/mol), but every method's values are for the triplet.", "The rate is the singlet path's, which the products in their lowest spins can reach only by a change of spin. That crossing wasn't calculated, and can make it far slower, unless they can first form in that spin at little cost.", "Its highest saddle lies below the free reactants in electronic energy, where transition-state theory overstates the rate. No barrier was sought on the way into the complex before it.", "At 100 °C and 1 bar a complex's free energy in ωB97M-V is 98 kJ/mol under both the free reactants' and the products'. So once collisions have cooled it the pair can be held there, and the products may come far more slowly than this rate, which counts only free reactants."]}, "run_times": ["search over shapes, conformers and spins, with the learned potential OrbMol-v2, 4 runs (2 to 18 atoms): 10 to 164 s each on 4 vCPUs (AMD EPYC).", "ωB97X-D3(BJ) relaxations and vibrations, and single points in four functionals, in PySCF, 2 runs (4 to 18 atoms): 2,170 to 3,344 s each on 16 vCPUs (AMD EPYC).", "ωB97X-D3(BJ) relaxations and vibrations, and single points in four functionals, in PySCF, 2 runs (2 to 16 atoms): 8 to 340 s each on 4 vCPUs (AMD EPYC).", "search for a reaction's path, with the learned potential OrbMol-v2, 4 runs (20 atoms): 554 to 813 s each on 16 vCPUs (AMD EPYC).", "ωB97X-D3(BJ) saddle search and vibrations, and single points in four functionals, in PySCF, 2 runs (20 atoms): 2,461 to 2,541 s each on 16 vCPUs (AMD EPYC).", "ωB97X-D3(BJ) relaxation of a complex, its vibrations, and single points in four functionals, in PySCF (20 atoms): 1,554 s on 16 vCPUs (AMD EPYC)."]}